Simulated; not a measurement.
{"subject": "Segregation of B to the Σ9 (221)[1-10] symmetric tilt boundary of Rh (fcc)", "series": ["Guests at the Σ9 (221)[1-10] symmetric tilt boundary of Rh (fcc), in which the guest changes", "B at the grain boundaries of Rh (fcc), in which the boundary changes", "B at the Σ9 (221)[1-10] symmetric tilt boundary of fcc metals, in which the host changes"], "method": "Plane-wave PAW r²SCAN, at a cutoff of 450 eV, with no spin–orbit coupling, zero-point energy or entropy. The periodic cell has 152 sites and one guest for every 0.87 nm² of the boundary, 9.7 Å from its images. Its size is fixed, and its second boundary, whose atoms are held, is 12.3 Å away. The learned potential PET-MAD proposed forms at the boundary from 56 starts. r²SCAN relaxed 6 of those forms, mostly the likeliest to be lowest. The perfect crystal, in a cell of 108 sites, was searched likewise. The starts had the guest both on sites and in holes, and an atom that it replaces goes to the perfect crystal. A guest beside a vacancy wasn't tried, and a large one may lie lower there. Relaxations ran to 0.015 eV/Å, looser than the program's default, on 4 k-points with a Gaussian smearing of 0.25 eV. Each energy is a single point on 28 k-points, at a smearing of 0.15 eV, with a search for lower electronic states, extrapolated to no smearing. In those the program solves a few k-points and interpolates to the rest, which isn't its default, and the search's trials take a coarser mesh. The other cells' meshes are about as dense. The other methods are such single points on r²SCAN's lowest structures, scaled to their own volume of Rh: PBEsol (360 eV, lengths × 0.9943) and RPBE (360 eV, lengths × 1.0142). Neighbours are an element's atoms up to 1.25 times as far as its nearest. A segregation energy is a form's energy less that of the guest's lowest form in the perfect crystal, so a negative one means that the boundary binds it. Whether the guest would dissolve or precipitate isn't tested.", "known_errors": "In our tests on 14 cases in metals, twice the area moved the lowest segregation energy by 0.04 eV on average (6% of the mean size, and at most 0.20 eV), and the change in the work of separation by 0.05 eV on average (5% of the mean size, and at most 0.39 eV). Harder searches on other potentials found a form over 0.05 eV lower, in the bulk or at the boundary, in none of 40 random cases, and on the faces in 1 of 40.", "lab_check": "This sort missed its lab check, of segregation energies in metals. Differences between guests' enthalpies in one metal were off by 0.43 eV, or 139% of their measured size. The median of three of our higher-energy boundaries stood for a polycrystal. Ours is the lowest site's energy at 0 K, while a measurement is made hot, and averages over many sites.", "clean_boundary": {"method": "r²SCAN", "crystal": "fcc", "sigma": 9, "disorientation_deg": 38.94, "energy_J_m2": 1.179, "excess_volume_A": 0.27, "work_of_separation_J_m2": 3.84, "roomiest_hole_radius_A": 2.08, "roomiest_hole_radius_in_the_bulk_A": 1.9, "repeat_in_coincidence_cells": 1, "found_by": "A search of 1,850 trials on interatomic potentials, ranked by the learned PET-MAD, varied the grains' slide, the boundary's number of atoms and its repeat, at the crystal's composition. r²SCAN relaxed the lowest candidates, and this is the lowest of those that ended soundly, or the simplest that ties with it."}, "in_the_perfect_crystal": [{"form": "interstitial", "r²SCAN": {"nearest_site_of_the_clean_cell_A": 1.9, "guest_to_neighbours_A": {"Rh": [2.03, 2.03, 2.03, 2.03, 2.03, 2.03]}, "guest_Voronoi_volume_A3": 8.3, "largest_move_of_the_host_A": 0.13, "guest_Bader_charge_e": 0.31}}, {"form": "in place of Rh", "r²SCAN": {"site_without_the_guest": {"neighbours": "12 Rh at a mean 2.69 Å", "Voronoi_volume_A3": 13.7}, "guest_off_that_site_A": 1.31, "guest_to_neighbours_A": {"Rh": [2.03, 2.03, 2.03, 2.03, 2.49]}, "guest_Voronoi_volume_A3": 12.1, "largest_move_of_the_host_A": 0.06, "guest_Bader_charge_e": 0.33, "above_the_lowest_eV": 1.23}}], "at_the_boundary": [{"form": "interstitial, 0.5 Å from the plane", "such_places_per_nm2": 9.23, "r²SCAN": {"nearest_site_of_the_clean_cell_A": 2.05, "guest_to_neighbours_A": {"Rh": [2.09, 2.13, 2.13, 2.21, 2.29, 2.29, 2.57, 2.57]}, "guest_Voronoi_volume_A3": 10.0, "largest_move_of_the_host_A": 0.08, "guest_Bader_charge_e": 0.17, "segregation_energy_eV": -1.08}}, {"form": "interstitial, 0.8 Å from the plane", "such_places_per_nm2": 9.23, "r²SCAN": {"nearest_site_of_the_clean_cell_A": 1.83, "guest_to_neighbours_A": {"Rh": [2.0, 2.04, 2.06, 2.13, 2.14]}, "guest_Voronoi_volume_A3": 10.8, "largest_move_of_the_host_A": 0.17, "guest_Bader_charge_e": 0.36, "segregation_energy_eV": -0.77}}, {"form": "interstitial, 2.3 Å from the plane", "such_places_per_nm2": 9.23, "r²SCAN": {"nearest_site_of_the_clean_cell_A": 1.83, "guest_to_neighbours_A": {"Rh": [2.04, 2.04, 2.05, 2.05, 2.06, 2.06]}, "guest_Voronoi_volume_A3": 8.6, "largest_move_of_the_host_A": 0.24, "guest_Bader_charge_e": 0.31, "segregation_energy_eV": -0.32}}, {"form": "interstitial, 3.6 Å from the plane", "such_places_per_nm2": 9.23, "r²SCAN": {"nearest_site_of_the_clean_cell_A": 1.86, "guest_to_neighbours_A": {"Rh": [2.02, 2.02, 2.03, 2.03, 2.05, 2.05]}, "guest_Voronoi_volume_A3": 8.4, "largest_move_of_the_host_A": 0.19, "guest_Bader_charge_e": 0.32, "segregation_energy_eV": -0.07}}, {"form": "interstitial, 3.0 Å from the plane", "such_places_per_nm2": 9.23, "r²SCAN": {"nearest_site_of_the_clean_cell_A": 1.87, "guest_to_neighbours_A": {"Rh": [2.01, 2.02, 2.03, 2.03, 2.04, 2.04]}, "guest_Voronoi_volume_A3": 8.4, "largest_move_of_the_host_A": 0.16, "guest_Bader_charge_e": 0.28, "segregation_energy_eV": 0.02}}, {"form": "in place of Rh, 0.1 Å from the plane", "such_places_per_nm2": 9.23, "r²SCAN": {"site_without_the_guest": {"neighbours": "10 Rh at a mean 2.63 Å", "Voronoi_volume_A3": 14.1}, "guest_off_that_site_A": 0.73, "guest_to_neighbours_A": {"Rh": [2.09, 2.12, 2.13, 2.17, 2.17]}, "guest_Voronoi_volume_A3": 11.0, "largest_move_of_the_host_A": 1.05, "guest_Bader_charge_e": 0.24, "segregation_energy_eV": 0.06}}], "lowest_form": {"segregation_energy_eV": {"r²SCAN": -1.08, "PBEsol": -1.26, "RPBE": -0.91}, "agreement": "The methods agree on the sign. In r²SCAN, PBEsol and RPBE the boundary binds the guest. They span 0.35 eV, or 28% of the largest."}, "cohesion": {"method": "The cell is parted at the weakest cut that was found for the clean boundary (others may be as weak) by 13 Å of vacuum, with a dipole correction, and relaxed. The change in the work of separation is the guest's energy on the faces less that in its lowest form at the boundary (Rice and Wang's measure), so a positive one strengthens it and a negative one embrittles it. This is ideal brittle parting, with no plasticity, and it matters only as far as the guest gathers there. r²SCAN relaxed 4 of the potential's forms on the faces.", "lab_check": "This sort passed its lab check, of the sign of a guest's effect on cohesion in metals. Most of those measurements are loose, and the size of the change is unchecked.", "doubts": ["Some of these results are doubtful; see the notes after them."], "with_the_guest_in_its_lowest_form_on_or_just_under_either_face": {"form": "added, 0.3 Å beneath the outermost plane of a face", "r²SCAN": {"guest_to_neighbours_A": {"Rh": [1.97, 1.98, 2.09, 2.1]}, "largest_move_of_the_host_A": 0.11, "guest_Bader_charge_e": 0.32, "change_in_work_function_eV": 0.09, "segregation_energy_eV": -0.62}, "change_in_work_of_separation_eV_per_guest": {"r²SCAN": 0.46, "PBEsol": 0.58, "RPBE": 0.48}, "at_this_coverage": {"r²SCAN": {"J_m2": 0.09, "percent_of_the_clean_work": 2.2}}, "agreement": "The methods agree on the sign. In r²SCAN, PBEsol and RPBE it raises the work of separation of the boundary. They span 0.12 eV, or 21% of the largest."}, "with_the_guest_left_where_that_cut_finds_it": {"form": "added, 0.3 Å beneath the outermost plane of a face", "r²SCAN": {"guest_to_neighbours_A": {"Rh": [1.97, 1.98, 2.09, 2.1]}, "largest_move_of_the_host_A": 0.12, "guest_Bader_charge_e": 0.32, "change_in_work_function_eV": 0.09, "segregation_energy_eV": -0.62}, "change_in_work_of_separation_eV_per_guest": {"r²SCAN": 0.46, "PBEsol": 0.58, "RPBE": 0.48}, "at_this_coverage": {"r²SCAN": {"J_m2": 0.09, "percent_of_the_clean_work": 2.2}}, "agreement": "The methods agree on the sign. In r²SCAN, PBEsol and RPBE it raises the work of this parting, which isn't the easiest. They span 0.12 eV, or 21% of the largest."}, "notes_on_the_results": {"doubts": ["In r²SCAN, on the faces, the cell without the guest is magnetic, which may be an artefact."]}}, "structure": {"about": "The lowest form at the boundary, relaxed in r²SCAN, in Å, from the guest outwards. The boundary is normal to z.", "cell": [[5.375, 8.062, 0.0], [-5.375, 8.062, 0.0], [0.0, 0.0, 24.61]], "atoms": "B 0.00 0.00 0.00; Rh 0.00 -0.80 -1.92; Rh -1.37 -0.30 1.60; Rh 1.37 -0.30 1.60; Rh 0.00 1.95 1.04; Rh -1.35 1.40 -1.22; Rh 1.35 1.40 -1.21; Rh -1.35 -2.18 -0.08; Rh 1.35 -2.18 -0.08; Rh 0.00 -2.62 2.17; Rh -2.70 -0.79 -1.91; Rh 2.71 -0.79 -1.91; Rh -2.70 1.90 1.03; Rh 2.71 1.90 1.03; Rh 0.00 1.02 3.52; Rh 0.00 3.76 -0.65; Rh -1.34 0.55 -3.79; Rh 1.35 0.55 -3.79; Rh 0.00 2.78 -3.15; Rh -1.34 -3.04 -2.57; Rh 1.35 -3.04 -2.57; Rh 2.68 -2.61 2.16; Rh -2.68 -2.61 2.16; Rh -4.03 -0.27 1.57; Rh 4.03 -0.27 1.57; Rh 0.00 -4.34 -0.65; Rh -4.03 1.39 -1.21; Rh 4.03 1.39 -1.21; Rh -1.34 -1.24 4.11; Rh 1.34 -1.24 4.11; Rh -2.68 1.02 3.50; Rh 2.69 1.02 3.50; Rh -1.35 3.26 2.85; Rh 1.35 3.26 2.85; Rh -2.68 3.73 -0.65; Rh 2.69 3.73 -0.65; Rh 0.00 -1.70 -4.48; Rh -2.69 2.78 -3.16; Rh 2.69 2.78 -3.16; Rh -2.68 -1.69 -4.45; Rh 2.69 -1.69 -4.45; Rh -4.03 0.55 -3.79; Rh 4.04 0.55 -3.79; Rh -1.34 -4.80 2.85; Rh 1.34 -4.80 2.85; Rh -1.34 5.02 -2.55; Rh 1.35 5.02 -2.55; Rh 0.00 -3.46 4.73; Rh 0.00 5.45 2.16; Rh -4.03 -1.23 4.09; Rh 4.03 -1.23 4.09; Rh 0.00 1.90 -5.69; Rh 0.00 0.10 6.00; Rh -1.34 2.36 5.39; Rh 1.35 2.36 5.39; Rh -1.34 5.90 -0.07; Rh 1.35 5.90 -0.07; Rh 0.00 -5.29 -3.15; Rh 0.00 -6.17 1.02; Rh -2.68 -3.46 4.73; Rh 2.69 -3.46 4.73; Rh -1.34 -0.32 -6.33; Rh 1.35 -0.32 -6.33; Rh -1.34 -3.95 -5.07; Rh 1.35 -3.95 -5.07; Rh -2.68 1.90 -5.69; Rh -2.69 0.10 6.00; Rh 2.69 1.90 -5.69; Rh 2.69 0.10 6.00; Rh 0.00 4.61 4.72; Rh -1.34 4.12 -5.06; Rh 1.35 4.12 -5.06; Rh -1.34 -2.12 6.64; Rh 1.35 -2.12 6.64; Rh 0.00 -2.59 -6.96; Rh -4.03 -0.32 -6.32; Rh 4.04 -0.32 -6.32; Rh 0.00 7.28 -1.90; Rh 0.00 6.38 -4.44; Rh 0.00 -7.05 3.49; Rh -2.69 -2.58 -6.94; Rh 2.69 -2.58 -6.94; Rh -1.34 -5.70 5.39; Rh 1.34 -5.70 5.39; Rh -1.34 1.46 7.88; Rh 1.35 1.46 7.88; Rh 0.00 3.72 7.26; Rh 0.00 1.02 -8.23; Rh -1.34 3.24 -7.59; Rh 1.35 3.24 -7.59; Rh 0.00 -6.17 -5.69; Rh 0.00 -4.34 7.27; Rh 0.00 -0.78 8.54; Rh -2.68 3.72 7.26; Rh 2.69 3.72 7.26; Rh -2.68 1.02 -8.23; Rh 2.69 1.02 -8.23; Rh 0.00 5.48 -6.94; Rh -4.03 1.46 7.88; Rh 4.03 1.46 7.88; Rh -2.69 -0.78 8.54; Rh 2.69 -0.78 8.54; Rh -1.34 5.94 6.63; Rh 1.35 5.94 6.63; Rh -1.34 -1.23 -8.83; Rh 1.35 -1.23 -8.83; Rh -1.34 -4.82 -7.60; Rh 1.35 -4.82 -7.60; Rh -1.34 -3.00 9.17; Rh 1.35 -3.00 9.17; Rh -4.03 -1.23 -8.83; Rh 4.03 -1.23 -8.83; Rh 0.00 -7.96 5.99; Rh 0.00 -3.48 -9.48; Rh 0.00 2.81 9.76; Rh -2.69 -3.48 -9.48; Rh 2.69 -3.48 -9.48; Rh -2.69 2.81 9.76; Rh 2.69 2.81 9.77; Rh -1.34 0.56 10.41; Rh 1.35 0.56 10.41; Rh -1.34 2.40 -10.15; Rh 1.35 2.40 -10.15; Rh 0.00 4.58 -9.47; Rh -1.34 5.06 9.17; Rh 1.35 5.06 9.17; Rh 0.00 0.07 -10.73; Rh 0.00 -7.04 -8.23; Rh -2.68 0.07 -10.73; Rh 2.69 0.07 -10.73; Rh 0.00 -5.25 9.77; Rh -4.03 0.56 10.41; Rh 4.03 0.56 10.41; Rh 0.00 -1.63 11.09; Rh 0.00 7.28 8.53; Rh -2.68 -1.63 11.09; Rh 2.69 -1.63 11.09; Rh -1.34 -2.09 -11.29; Rh 1.35 -2.09 -11.29; Rh -1.34 -5.66 -10.15; Rh 1.35 -5.66 -10.15; Rh 0.00 1.94 12.23; Rh -1.34 -3.96 11.67; Rh 1.35 -3.96 11.67; Rh -1.34 4.10 11.67; Rh 1.35 4.10 11.67; Rh -2.68 1.94 12.23; Rh 2.69 1.94 12.23; Rh 0.00 6.43 11.09; Rh -1.34 5.97 -11.29; Rh 1.35 5.97 -11.29; Rh 0.00 -7.99 -10.73; Rh 0.00 -6.12 12.23"}, "run_times": ["relaxations with the learned potential PET-MAD, which propose the guest's sites, 3 runs (108 to 152 atoms): 91 to 373 s each on 16 vCPUs (AMD EPYC).", "r²SCAN relaxation, 12 runs (108 to 153 atoms): 100 to 717 s each on 8 vCPUs (AMD EPYC, Intel Xeon).", "r²SCAN single point, with a search for lower electronic states, in the DFT code, 11 runs (108 to 153 atoms): 33 to 67 s each on one H200.", "r²SCAN single point, with a search for lower electronic states, in the DFT code (109 atoms): 34 s on one H100.", "PBEsol stresses of the perfect crystal, for its lattice, in the DFT code (1 atoms): 6 s on 16 vCPUs (AMD EPYC).", "PBEsol single point, with a search for lower electronic states, in the DFT code, 2 runs (108 to 109 atoms): 144 to 432 s each on 8 vCPUs (AMD EPYC).", "RPBE stresses of the perfect crystal, for its lattice, in the DFT code (1 atoms): 5 s on 16 vCPUs (AMD EPYC).", "RPBE single point, with a search for lower electronic states, in the DFT code, 2 runs (108 to 109 atoms): 247 to 432 s each on 8 vCPUs (AMD EPYC).", "r²SCAN single point, with a search for lower electronic states, in the DFT code (152 atoms): 1,480 s on 16 vCPUs (AMD EPYC).", "PBEsol single point, with a search for lower electronic states, in the DFT code, 5 runs (152 to 153 atoms): 22 to 27 s each on one H200.", "RPBE single point, with a search for lower electronic states, in the DFT code, 5 runs (152 to 153 atoms): 24 to 26 s each on one H200.", "r²SCAN relaxation, 6 runs (152 to 153 atoms): 33 to 79 s each on one H200."]}